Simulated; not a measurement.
{"subject": "Diffusion of P along the Σ3 (112)[1-10] symmetric tilt boundary of Ir (fcc)", "series": ["Solutes and the host's own atoms diffusing along the Σ3 (112)[1-10] symmetric tilt boundary of Ir (fcc), in which the moving element changes", "Diffusion of P along grain boundaries of Ir (fcc), in which the boundary changes", "Diffusion of P along the Σ3 (112)[1-10] symmetric tilt boundary of metals, in which the host changes"], "method": "Plane-wave PAW r²SCAN, at a cutoff of 570 eV, with no spin–orbit coupling, zero-point energy, tunnelling or entropy. The periodic cell has 128 sites and one defect, 8.6 Å from its images. Its size is fixed, as are the atoms at its second boundary, 12.8 Å away. The perfect crystal's cell has 108 sites, and meshes that are about as dense. A learned potential proposed the defect's forms and the hops between them, some of several atoms at once, within about 4.5 Å of the boundary. An optimiser of ours then relaxed on r²SCAN's forces the forms that might be lowest, and the forms and saddles of the lowest routes, aiming at 0.03 eV/Å, on 5 k-points and with a Gaussian smearing of 0.25 eV. Those runs had no spin. It passed by those of the host's hops that the potential, corrected by the case's DFT results, put about 0.3 eV or more under their route's top. Hops in which atoms pass from site to site in a ring round the cell were left out. Each relaxed hop was traced from end to end, in steps that move no atom by more than about 1 Å, so a short one may have no points but its ends and its top. No frequencies were calculated. Each energy is a single point on 31 k-points, with a search for lower electronic states, extrapolated from a smearing of 0.15 eV. There the program solves a few k-points and interpolates to the rest, and the search's trials take a coarser mesh. The other methods are such single points on r²SCAN's deciding structures, on 31 k-points, scaled to their own volume of Ir: PBEsol (330 eV, lengths × 0.9959) and RPBE (330 eV, lengths × 1.011). Lengths, charges and moments are r²SCAN's. A route is a chain of hops that carries P on without end, at least partly along the named direction, and its migration barrier is its highest point over that defect's lowest form. A guest and its vacancy or extra atom travel together, within about half the cell's width, so routes on which they part are left out. Each activation energy counts from the lowest state in its own cell, so where the boundary binds the mover it can have a higher one than the crystal and still carry more. An activation energy adds the cost of forming that defect from the lowest state of P in the same cell, with the host's atoms taken from or given to the perfect crystal.", "known_errors": "In random cases without a gap, a second search, twice as hard and on another potential, changed the easiest direction's value by 0.03 eV on average (2% of the mean value), and by over 0.1 eV in 4 of 32, and the other direction's by 0.02 eV on average (1% of the mean value), and by over 0.1 eV in 3 of 32. In tests, mostly of metals' grain boundaries, a new search in a cell of about twice the area changed the easiest direction's value by 0.15 eV on average (8% of the mean value), and by over 0.1 eV in 7 of 12, and the other direction's by 0.13 eV on average (6% of the mean value), and by over 0.1 eV in 3 of 11. One ordered boundary or interface at 0 K isn't a real one, which is more disordered and has many routes.", "lab_check": "This sort missed its lab check, of activation energies in metals. Differences between guests in one metal were off by 0.41 eV, or 148% of their measured size. Differences between metals' self-diffusion were off by 0.50 eV, or 54% of their measured size. Most guests' measurements are of the triple product, which includes segregation, and were compared with the route's top over the guest in the perfect crystal. The median of three of our higher-energy boundaries stood for a polycrystal. Each was taken in its easiest direction, though a real polycrystal needs the harder ones too.", "clean_boundary": {"method": "r²SCAN", "crystal": "fcc", "sigma": 3, "disorientation_deg": 60.0, "energy_J_m2": 0.97, "excess_volume_A": 0.23, "work_of_separation_J_m2": 4.98, "roomiest_hole_radius_A": 2.07, "roomiest_hole_radius_in_the_bulk_A": 1.92, "repeat_in_coincidence_cells": 1, "found_by": "A search of 2,336 trials on interatomic potentials, ranked by the learned PET-MAD, varied the grains' slide, the boundary's number of atoms and its repeat, at the crystal's composition. r²SCAN relaxed the lowest candidates, and this is the lowest of those that ended soundly, or the simplest that ties with it."}, "in_the_perfect_crystal": [{"defect": "P on a site", "searched": {"PET-MAD": {"starts": 5, "forms": 1}, "r²SCAN": {"forms": 1}}, "forms": [{"form": "A", "P": {"neighbours_A": {"Ir": [2.43, 2.43, 2.43, 2.44]}, "next_atom_beyond_those_A": 2.73, "Voronoi_volume_A3": 14.0, "from_the_nearest_Ir_site_A": 0.44, "Bader_charge_e": 0.17}, "over_the_lowest_form_eV": {"r²SCAN": 0.0}}], "lowest_form_over_the_lowest_state_of_P_here_eV": {"r²SCAN": 0.0, "PBEsol": 0.0, "RPBE": 0.0}}, {"defect": "P in place of Ir, with one Ir vacancy", "searched": {"PET-MAD": {"starts": 20, "forms": 5, "paths": 14}, "r²SCAN": {"forms": 1, "paths": 1}}, "forms": [{"form": "A", "P": {"neighbours_A": {"Ir": [2.29, 2.29, 2.29, 2.29]}, "next_atom_beyond_those_A": 3.05, "Voronoi_volume_A3": 16.6, "from_the_nearest_Ir_site_A": 1.36, "Bader_charge_e": 0.39}, "emptiest_Ir_site_before_it_was_emptied": {"neighbours_A": {"Ir": [2.72, 2.72, 2.72, 2.72, 2.72, 2.72, 2.72, 2.72, 2.72, 2.72, 2.72, 2.72]}, "next_atom_beyond_those_A": 3.84, "Voronoi_volume_A3": 14.2}, "nearest_atom_to_that_site_now_A": 1.36, "P_to_that_A": 1.36, "over_the_lowest_form_eV": {"r²SCAN": 0.0}}], "lowest_form_over_the_lowest_state_of_P_here_eV": {"r²SCAN": 0.58, "PBEsol": 1.0, "RPBE": 0.66}, "main_hops": [{"hop": 1, "between_forms": ["A", "A"], "atoms_that_move_A": [["Ir", 2.6], ["P", 1.36]], "P_at_the_top": {"neighbours_A": {"Ir": [2.22, 2.35, 2.35, 2.35, 2.35]}, "next_atom_beyond_those_A": 2.78, "Voronoi_volume_A3": 12.6, "Bader_charge_e": 0.3}, "top_over_its_two_ends_eV": {"r²SCAN": [1.55, 1.55]}, "top_over_the_lowest_form_eV": {"r²SCAN": 1.55}}], "lowest_route_in_any_direction": {"hops_in_a_repeat": 2, "repeat_A": 2.72, "highest_hop": 1, "migration_barrier_eV": {"r²SCAN": 1.55, "PBEsol": 1.59, "RPBE": 1.4}}}, {"defect": "P as an interstitial, or on a site beside an interstitial Ir atom", "not_calculated": "The learned potential put this defect's forms, and any routes that it found, over 1 eV above another's."}], "at_the_boundary": [{"defect": "P on a site", "searched": {"PET-MAD": {"starts": 22, "forms": 6}, "r²SCAN": {"forms": 3}}, "forms": [{"form": "A", "P": {"height_A": 0.78, "neighbours_A": {"Ir": [2.22, 2.25, 2.25, 2.35]}, "next_atom_beyond_those_A": 2.71, "Voronoi_volume_A3": 14.7, "from_the_nearest_Ir_site_A": 1.56, "Bader_charge_e": 0.38}, "over_the_lowest_form_eV": {"r²SCAN": 0.0}}, {"form": "B", "P": {"height_A": 0.61, "neighbours_A": {"Ir": [2.3, 2.42, 2.43, 2.62, 2.64, 2.81, 2.82]}, "next_atom_beyond_those_A": 3.0, "Voronoi_volume_A3": 15.0, "from_the_nearest_Ir_site_A": 0.44, "Bader_charge_e": 0.18}, "over_the_lowest_form_eV": {"r²SCAN": 0.09}}], "lowest_form_over_the_lowest_state_of_P_here_eV": {"r²SCAN": 0.24, "PBEsol": 0.36, "RPBE": 0.24}}, {"defect": "P in place of Ir, with one Ir vacancy", "searched": {"PET-MAD": {"starts": 148, "forms": 165, "paths": 1104}, "r²SCAN": {"forms": 29, "paths": 16, "further_tops_looked_at": 33}}, "forms": [{"form": "A", "P": {"height_A": 0.39, "neighbours_A": {"Ir": [2.23, 2.25, 2.26, 2.36, 2.38]}, "next_atom_beyond_those_A": 2.88, "Voronoi_volume_A3": 15.9, "from_the_nearest_Ir_site_A": 1.88, "Bader_charge_e": 0.38}, "emptiest_Ir_site_before_it_was_emptied": {"height_A": 2.01, "neighbours_A": {"Ir": [2.69, 2.69, 2.69, 2.72, 2.72, 2.72, 2.72, 2.74, 2.74, 2.77, 2.8]}, "next_atom_beyond_those_A": 3.81, "Voronoi_volume_A3": 15.3}, "nearest_atom_to_that_site_now_A": 2.07, "P_to_that_A": 2.07, "over_the_lowest_form_eV": {"r²SCAN": 0.0}}, {"form": "B", "P": {"height_A": 0.75, "neighbours_A": {"Ir": [2.2, 2.24, 2.29, 2.3, 2.6, 2.78, 2.8]}, "next_atom_beyond_those_A": 3.29, "Voronoi_volume_A3": 15.7, "from_the_nearest_Ir_site_A": 1.69, "Bader_charge_e": 0.36}, "emptiest_Ir_site_before_it_was_emptied": {"height_A": 0.54, "neighbours_A": {"Ir": [2.62, 2.62, 2.67, 2.67, 2.69, 2.69, 2.69, 2.72, 2.72, 2.77]}, "next_atom_beyond_those_A": 3.5, "Voronoi_volume_A3": 15.2}, "nearest_atom_to_that_site_now_A": 2.49, "P_to_that_A": 2.49, "over_the_lowest_form_eV": {"r²SCAN": 0.43}}, {"form": "C", "P": {"height_A": 0.68, "neighbours_A": {"Ir": [2.28, 2.3, 2.33, 2.44, 2.49, 2.7, 2.75]}, "next_atom_beyond_those_A": 2.86, "Voronoi_volume_A3": 13.5, "from_the_nearest_Ir_site_A": 0.56, "Bader_charge_e": 0.26}, "emptiest_Ir_site_before_it_was_emptied": {"height_A": 0.54, "neighbours_A": {"Ir": [2.62, 2.62, 2.67, 2.67, 2.69, 2.69, 2.69, 2.72, 2.72, 2.77]}, "next_atom_beyond_those_A": 3.5, "Voronoi_volume_A3": 15.2}, "nearest_atom_to_that_site_now_A": 1.76, "P_to_that_A": 3.06, "host_atoms_well_off_their_sites": 1, "over_the_lowest_form_eV": {"r²SCAN": 0.57}}, {"form": "D", "P": {"height_A": 1.1, "neighbours_A": {"Ir": [2.41, 2.41, 2.44, 2.52, 2.59, 2.6, 2.6]}, "next_atom_beyond_those_A": 3.37, "Voronoi_volume_A3": 17.2, "from_the_nearest_Ir_site_A": 1.68, "Bader_charge_e": 0.13}, "emptiest_Ir_site_before_it_was_emptied": {"height_A": 2.01, "neighbours_A": {"Ir": [2.69, 2.69, 2.69, 2.72, 2.72, 2.72, 2.72, 2.74, 2.74, 2.77, 2.8]}, "next_atom_beyond_those_A": 3.81, "Voronoi_volume_A3": 15.3}, "nearest_atom_to_that_site_now_A": 1.68, "P_to_that_A": 1.68, "over_the_lowest_form_eV": {"r²SCAN": 0.69}}, {"form": "E", "P": {"height_A": 0.69, "neighbours_A": {"Ir": [2.44, 2.48, 2.53, 2.62, 2.62, 2.63, 2.66, 2.91, 3.01]}, "next_atom_beyond_those_A": 3.42, "Voronoi_volume_A3": 15.8, "from_the_nearest_Ir_site_A": 0.22, "Bader_charge_e": 0.09}, "emptiest_Ir_site_before_it_was_emptied": {"height_A": 1.37, "neighbours_A": {"Ir": [2.62, 2.62, 2.67, 2.69, 2.69, 2.69, 2.69, 2.69, 2.69, 2.72, 2.72]}, "next_atom_beyond_those_A": 3.75, "Voronoi_volume_A3": 14.3}, "nearest_atom_to_that_site_now_A": 2.55, "P_to_that_A": 2.71, "over_the_lowest_form_eV": {"r²SCAN": 0.79}}, {"form": "F", "P": {"height_A": 0.13, "neighbours_A": {"Ir": [2.31, 2.34, 2.36, 2.55, 2.6]}, "next_atom_beyond_those_A": 2.98, "Voronoi_volume_A3": 16.1, "from_the_nearest_Ir_site_A": 0.64, "Bader_charge_e": 0.21}, "emptiest_Ir_site_before_it_was_emptied": {"height_A": 0.54, "neighbours_A": {"Ir": [2.62, 2.62, 2.67, 2.67, 2.69, 2.69, 2.69, 2.72, 2.72, 2.77]}, "next_atom_beyond_those_A": 3.5, "Voronoi_volume_A3": 15.2}, "nearest_atom_to_that_site_now_A": 2.49, "P_to_that_A": 2.57, "over_the_lowest_form_eV": {"r²SCAN": 0.83}}, {"form": "G", "P": {"height_A": 1.5, "neighbours_A": {"Ir": [2.3, 2.44, 2.46, 2.55, 2.61]}, "next_atom_beyond_those_A": 2.92, "Voronoi_volume_A3": 16.4, "from_the_nearest_Ir_site_A": 0.67, "Bader_charge_e": 0.2}, "emptiest_Ir_site_before_it_was_emptied": {"height_A": 2.01, "neighbours_A": {"Ir": [2.69, 2.69, 2.69, 2.72, 2.72, 2.72, 2.72, 2.74, 2.74, 2.77, 2.8]}, "next_atom_beyond_those_A": 3.81, "Voronoi_volume_A3": 15.3}, "nearest_atom_to_that_site_now_A": 2.56, "P_to_that_A": 2.97, "over_the_lowest_form_eV": {"r²SCAN": 1.09}}], "lowest_form_over_the_lowest_state_of_P_here_eV": {"r²SCAN": 0.98, "PBEsol": 1.36, "RPBE": 0.98}, "main_hops": [{"hop": 1, "between_forms": ["F", "C"], "atoms_that_move_A": [["Ir", 1.39], ["P", 1.17]], "P_at_the_top": {"height_A": 0.56, "neighbours_A": {"Ir": [2.31, 2.32, 2.34, 2.42, 2.66, 2.76]}, "next_atom_beyond_those_A": 2.99, "Voronoi_volume_A3": 14.6, "Bader_charge_e": 0.26}, "top_over_its_two_ends_eV": {"r²SCAN": [0.18, 0.43]}, "top_over_the_lowest_form_eV": {"r²SCAN": 1.0}}, {"hop": 2, "between_forms": ["G", "D"], "atoms_that_move_A": [["P", 1.6]], "P_at_the_top": {"height_A": 1.45, "neighbours_A": {"Ir": [2.36, 2.41, 2.44, 2.49]}, "next_atom_beyond_those_A": 3.05, "Voronoi_volume_A3": 17.4, "Bader_charge_e": 0.2}, "top_over_its_two_ends_eV": {"r²SCAN": [0.29, 0.69]}, "top_over_the_lowest_form_eV": {"r²SCAN": 1.38}}, {"hop": 3, "between_forms": ["C", "E"], "atoms_that_move_A": [["Ir", 1.74]], "Ir_at_the_top": {"height_A": 0.47, "neighbours_A": {"P": [2.34], "Ir": [2.6, 2.61, 2.67, 2.72, 2.89]}, "next_atom_beyond_those_A": 3.11, "Voronoi_volume_A3": 18.1, "Bader_charge_e": -0.01}, "top_over_its_two_ends_eV": {"r²SCAN": [0.88, 0.65]}, "top_over_the_lowest_form_eV": {"r²SCAN": 1.44}}, {"hop": 4, "between_forms": ["one that isn't listed", "one that isn't listed"], "atoms_that_move_A": [["Ir", 1.54], ["Ir", 1.34]], "Ir_at_the_top": {"height_A": 0.75, "neighbours_A": {"P": [2.28], "Ir": [2.52, 2.55, 2.65, 2.65, 2.82, 2.94]}, "next_atom_beyond_those_A": 3.09, "Voronoi_volume_A3": 15.8, "Bader_charge_e": -0.03}, "top_over_the_lowest_form_eV": {"r²SCAN": 1.55}}, {"hop": 5, "between_forms": ["D", "B"], "atoms_that_move_A": [["Ir", 2.78]], "Ir_at_the_top": {"height_A": 1.35, "neighbours_A": {"P": [2.25], "Ir": [2.58, 2.63, 2.67, 2.72, 2.83, 2.84]}, "next_atom_beyond_those_A": 3.07, "Voronoi_volume_A3": 16.9, "Bader_charge_e": -0.06}, "top_over_its_two_ends_eV": {"r²SCAN": [0.97, 1.23]}, "top_over_the_lowest_form_eV": {"r²SCAN": 1.66}}], "lowest_route_along_[1-10]": {"hops_in_a_repeat": 7, "repeat_A": {"[1-10]": 2.72, "[11-1]": 0.0}, "highest_hop": 3, "migration_barrier_eV": {"r²SCAN": 1.44, "PBEsol": 1.14, "RPBE": 1.27}}, "lowest_route_along_[11-1]": {"hops_in_a_repeat": 28, "repeat_A": {"[1-10]": 0.0, "[11-1]": 6.66}, "highest_hop": 5, "migration_barrier_eV": {"r²SCAN": 1.66, "PBEsol": 1.53, "RPBE": 1.46}}}, {"defect": "P as an interstitial, or on a site beside an interstitial Ir atom", "searched": {"PET-MAD": {"starts": 134, "forms": 33, "paths": 317}, "r²SCAN": {"forms": 3, "paths": 3, "further_tops_looked_at": 14}}, "forms": [{"form": "A", "P": {"height_A": 0.47, "neighbours_A": {"Ir": [2.2, 2.22, 2.22, 2.33, 2.33, 2.4, 2.4]}, "next_atom_beyond_those_A": 2.81, "Voronoi_volume_A3": 10.8, "from_the_nearest_Ir_site_A": 1.98, "Bader_charge_e": 0.43}, "over_the_lowest_form_eV": {"r²SCAN": 0.0}}, {"form": "B", "P": {"height_A": 0.16, "neighbours_A": {"Ir": [2.17, 2.2, 2.22, 2.25, 2.25]}, "next_atom_beyond_those_A": 3.21, "Voronoi_volume_A3": 12.8, "from_the_nearest_Ir_site_A": 1.67, "Bader_charge_e": 0.53}, "over_the_lowest_form_eV": {"r²SCAN": 1.13}}, {"form": "C", "P": {"height_A": 0.28, "neighbours_A": {"Ir": [2.23, 2.26, 2.28, 2.28, 2.36, 2.45, 2.75]}, "next_atom_beyond_those_A": 3.11, "Voronoi_volume_A3": 13.0, "from_the_nearest_Ir_site_A": 1.53, "Bader_charge_e": 0.36}, "Ir_atom_farthest_off_a_site": {"height_A": 0.1, "neighbours_A": {"P": [2.26], "Ir": [2.36, 2.39, 2.55, 2.56, 2.59, 2.75, 2.8]}, "next_atom_beyond_those_A": 3.1, "Voronoi_volume_A3": 14.1, "from_the_nearest_Ir_site_A": 1.72}, "P_to_that_A": 2.26, "host_atoms_well_off_their_sites": 1, "over_the_lowest_form_eV": {"r²SCAN": 3.27}}], "lowest_form_over_the_lowest_state_of_P_here_eV": {"r²SCAN": 0.0, "PBEsol": 0.0, "RPBE": 0.0}, "main_hops": [{"hop": 1, "between_forms": ["A", "B"], "atoms_that_move_A": [["P", 1.4]], "P_at_the_top": {"height_A": 0.28, "neighbours_A": {"Ir": [2.14, 2.19, 2.19, 2.21, 2.41]}, "next_atom_beyond_those_A": 2.99, "Voronoi_volume_A3": 12.6, "Bader_charge_e": 0.55}, "top_over_its_two_ends_eV": {"r²SCAN": [1.16, 0.03]}, "top_over_the_lowest_form_eV": {"r²SCAN": 1.16}}, {"hop": 2, "between_forms": ["C", "A"], "atoms_that_move_A": [["Ir", 1.73]], "Ir_at_the_top": {"height_A": 0.01, "neighbours_A": {"P": [2.24], "Ir": [2.36, 2.42, 2.52, 2.56, 2.72, 2.72]}, "next_atom_beyond_those_A": 2.97, "Voronoi_volume_A3": 14.7, "Bader_charge_e": -0.05}, "top_over_its_two_ends_eV": {"r²SCAN": [0.11, 3.38]}, "top_over_the_lowest_form_eV": {"r²SCAN": 3.38}}, {"hop": 3, "between_forms": ["A", "C"], "atoms_that_move_A": [["P", 2.86], ["Ir", 1.65]], "P_at_the_top": {"height_A": 0.21, "neighbours_A": {"Ir": [2.21, 2.26, 2.31, 2.34, 2.54, 2.77]}, "next_atom_beyond_those_A": 3.07, "Voronoi_volume_A3": 14.2, "Bader_charge_e": 0.34}, "top_over_its_two_ends_eV": {"r²SCAN": [3.44, 0.16]}, "top_over_the_lowest_form_eV": {"r²SCAN": 3.44}}], "lowest_route_along_[1-10]": {"hops_in_a_repeat": 2, "repeat_A": {"[1-10]": 2.72, "[11-1]": 0.0}, "highest_hop": 1, "migration_barrier_eV": {"r²SCAN": 1.16, "PBEsol": 1.22, "RPBE": 1.07}}, "lowest_route_along_[11-1]": {"hops_in_a_repeat": 4, "repeat_A": {"[1-10]": 0.0, "[11-1]": 6.66}, "highest_hop": 3, "migration_barrier_eV": {"r²SCAN": 3.44, "PBEsol": 3.6, "RPBE": 3.16}}}], "result": {"in the perfect crystal": {"carried_in_r²SCAN_by": "P in place of Ir, with one Ir vacancy", "activation_energy_eV": {"r²SCAN": 2.13, "PBEsol": 2.59, "RPBE": 2.06}}, "along [1-10]": {"carried_in_r²SCAN_by": "P as an interstitial, or on a site beside an interstitial Ir atom", "activation_energy_eV": {"r²SCAN": 1.16, "PBEsol": 1.22, "RPBE": 1.07}}, "along [11-1]": {"carried_in_r²SCAN_by": "P in place of Ir, with one Ir vacancy", "activation_energy_eV": {"r²SCAN": 2.63, "PBEsol": 2.89, "RPBE": 2.44}}, "segregation_energy_eV_negative_if_bound": {"r²SCAN": -1.37, "PBEsol": -1.23, "RPBE": -1.26}, "easiest_top_over_the_lowest_state_in_the_perfect_crystal_eV": {"r²SCAN": -0.21, "PBEsol": -0.01, "RPBE": -0.19}, "easiest_direction_less_the_perfect_crystal_eV": {"r²SCAN": -0.97, "PBEsol": -1.37, "RPBE": -0.99}, "agreement": "The methods agree on the sign. In r²SCAN, PBEsol and RPBE the activation energy is lower along the boundary. They span 0.40 eV, or 29% of the largest.", "with_the_segregation_energy_counted": {"about": "That difference plus the segregation energy is the change in the activation energy of the flux of P, while it's dilute and in equilibrium with the perfect crystal. A strongly bound one soon fills its sites, and then gains less.", "easiest_direction_less_the_perfect_crystal_eV": {"r²SCAN": -2.33, "PBEsol": -2.6, "RPBE": -2.25}, "agreement": "The methods agree on the sign. In r²SCAN, PBEsol and RPBE that flux has a lower activation energy along the boundary. They span 0.35 eV, or 13% of the largest."}, "log10_rates": {"about": "The common logarithm of (kT/h) exp(−E/kT), per second, with that activation energy as E. The prefactor is assumed, and entropies and correlation are left out, so it may be off by a few powers of ten.", "at_100_C": {"easiest direction": {"r²SCAN": -2.8, "PBEsol": -3.6, "RPBE": -1.6, "spread": 2.0}, "perfect crystal": {"r²SCAN": -15.9, "PBEsol": -22.1, "RPBE": -14.9, "spread": 7.2}}, "at_400_C": {"easiest direction": {"r²SCAN": 4.5, "PBEsol": 4.0, "RPBE": 5.1, "spread": 1.1}, "perfect crystal": {"r²SCAN": -2.8, "PBEsol": -6.2, "RPBE": -2.3, "spread": 3.9}}}}, "structures": {"of": "P as an interstitial, or on a site beside an interstitial Ir atom, at the boundary, relaxed in r²SCAN", "cell_A": [[5.4376, 6.6597, 0.0], [-5.4376, 6.6597, 0.0], [0.0, 0.0, 25.5687]], "boundary_at_z_A": 12.78, "symbols": "Ir Ir Ir Ir Ir Ir Ir Ir Ir Ir Ir Ir Ir Ir Ir Ir Ir Ir Ir Ir Ir Ir Ir Ir Ir Ir Ir Ir Ir Ir Ir Ir Ir Ir Ir Ir Ir Ir Ir Ir Ir Ir Ir Ir Ir Ir Ir Ir Ir Ir Ir Ir Ir Ir Ir Ir Ir Ir Ir Ir Ir Ir Ir Ir Ir Ir Ir Ir Ir Ir Ir Ir Ir Ir Ir Ir Ir Ir Ir Ir Ir Ir Ir Ir Ir Ir Ir Ir Ir Ir Ir Ir Ir Ir Ir Ir Ir Ir Ir Ir Ir Ir Ir Ir Ir Ir Ir Ir Ir Ir Ir Ir Ir Ir Ir Ir Ir Ir Ir Ir Ir Ir Ir Ir Ir Ir Ir Ir P", "lowest_form_A": [[-0.68, 8.27, 0.54], [-2.04, 12.76, 1.37], [-2.04, 9.43, 24.2], [-0.68, 11.6, 25.03], [2.04, 1.61, 0.54], [0.68, 6.1, 1.37], [0.68, 2.77, 24.2], [2.04, 4.94, 25.03], [2.04, 8.27, 0.54], [0.68, 12.76, 1.37], [0.68, 9.43, 24.2], [2.04, 11.6, 25.03], [4.76, 8.27, 0.54], [3.4, 12.76, 1.37], [3.4, 9.43, 24.2], [4.76, 11.6, 25.03], [-0.68, 10.52, 2.0], [-2.04, 8.33, 2.83], [-0.68, 12.76, 3.68], [-2.04, 10.54, 4.37], [-0.68, 8.33, 5.2], [-2.03, 12.78, 5.99], [-0.68, 10.55, 6.72], [-2.04, 8.34, 7.54], [-0.68, 12.78, 8.35], [-2.04, 10.56, 9.06], [-0.68, 8.38, 9.89], [-2.04, 12.8, 10.75], [-0.68, 10.59, 11.39], [-2.07, 8.45, 12.29], [-2.04, 11.71, 13.33], [-0.68, 7.35, 14.34], [-2.06, 9.49, 14.83], [-0.68, 11.67, 15.65], [-2.06, 7.22, 16.55], [-0.68, 9.45, 17.21], [-2.04, 11.66, 18.03], [-0.68, 7.21, 18.86], [-2.04, 9.45, 19.56], [-0.68, 11.66, 20.38], [-2.04, 7.21, 21.2], [-0.68, 9.42, 21.88], [-2.04, 11.65, 22.74], [-0.68, 7.19, 23.57], [2.04, 3.86, 2.0], [0.68, 1.67, 2.83], [2.04, 6.1, 3.68], [0.68, 3.88, 4.38], [2.04, 1.67, 5.2], [0.68, 6.12, 6.0], [2.04, 3.88, 6.72], [0.68, 1.67, 7.55], [2.05, 6.13, 8.31], [0.68, 3.91, 9.06], [2.02, 1.68, 9.9], [0.75, 6.09, 10.67], [2.06, 3.89, 11.37], [0.68, 1.72, 12.24], [0.75, 4.97, 13.35], [2.01, 0.57, 14.2], [0.67, 2.78, 14.84], [2.04, 5.0, 15.66], [0.68, 0.56, 16.52], [2.04, 2.79, 17.22], [0.68, 5.0, 18.03], [2.03, 0.55, 18.86], [0.68, 2.78, 19.56], [2.04, 5.0, 20.37], [0.68, 0.55, 21.2], [2.04, 2.76, 21.88], [0.68, 5.0, 22.74], [2.04, 0.53, 23.57], [2.04, 10.52, 2.0], [0.68, 8.33, 2.83], [2.04, 12.76, 3.68], [0.68, 10.54, 4.37], [2.04, 8.33, 5.2], [0.67, 12.77, 5.99], [2.04, 10.54, 6.72], [0.68, 8.34, 7.54], [2.02, 12.79, 8.31], [0.67, 10.56, 9.06], [2.05, 8.34, 9.9], [0.67, 12.8, 10.75], [2.01, 10.55, 11.37], [0.7, 8.45, 12.28], [0.67, 11.71, 13.33], [2.06, 7.23, 14.2], [0.7, 9.49, 14.84], [2.04, 11.66, 15.66], [0.7, 7.22, 16.55], [2.04, 9.45, 17.22], [0.67, 11.66, 18.03], [2.05, 7.21, 18.86], [0.68, 9.45, 19.56], [2.04, 11.66, 20.37], [0.68, 7.21, 21.2], [2.04, 9.43, 21.88], [0.68, 11.65, 22.74], [2.04, 7.19, 23.57], [4.76, 10.52, 2.0], [3.4, 8.33, 2.83], [4.76, 12.76, 3.68], [3.4, 10.54, 4.38], [4.76, 8.33, 5.2], [3.39, 12.78, 6.0], [4.76, 10.54, 6.72], [3.4, 8.33, 7.55], [4.76, 12.79, 8.32], [3.39, 10.57, 9.05], [4.75, 8.32, 9.92], [3.32, 12.75, 10.67], [4.75, 10.5, 11.38], [3.39, 8.38, 12.24], [3.32, 11.63, 13.35], [4.75, 7.23, 14.17], [3.4, 9.44, 14.84], [4.75, 11.64, 15.7], [3.4, 7.22, 16.52], [4.76, 9.44, 17.22], [3.39, 11.66, 18.03], [4.76, 7.21, 18.85], [3.4, 9.44, 19.56], [4.76, 11.66, 20.37], [3.4, 7.21, 21.2], [4.76, 9.43, 21.89], [3.4, 11.66, 22.74], [4.76, 7.19, 23.58], [-0.68, 6.49, 12.32]], "top_of_the_easiest_route_A": [[-0.68, 8.27, 0.54], [-2.04, 12.76, 1.37], [-2.04, 9.43, 24.2], [-0.68, 11.6, 25.03], [2.04, 1.61, 0.54], [0.68, 6.1, 1.37], [0.68, 2.77, 24.2], [2.04, 4.94, 25.03], [2.04, 8.27, 0.54], [0.68, 12.76, 1.37], [0.68, 9.43, 24.2], [2.04, 11.6, 25.03], [4.76, 8.27, 0.54], [3.4, 12.76, 1.37], [3.4, 9.43, 24.2], [4.76, 11.6, 25.03], [-0.68, 10.52, 1.99], [-2.04, 8.33, 2.83], [-0.67, 12.77, 3.67], [-2.03, 10.56, 4.36], [-0.68, 8.35, 5.19], [-2.01, 12.8, 5.98], [-0.67, 10.57, 6.7], [-2.03, 8.37, 7.54], [-0.67, 12.83, 8.35], [-2.02, 10.61, 9.02], [-0.68, 8.42, 9.9], [-2.05, 12.87, 10.74], [-0.7, 10.67, 11.32], [-2.07, 8.48, 12.25], [-2.02, 11.66, 13.34], [-0.77, 7.29, 14.26], [-2.08, 9.44, 14.85], [-0.69, 11.64, 15.66], [-2.08, 7.18, 16.54], [-0.7, 9.42, 17.24], [-2.04, 11.63, 18.05], [-0.69, 7.19, 18.85], [-2.05, 9.42, 19.58], [-0.69, 11.64, 20.39], [-2.05, 7.2, 21.2], [-0.68, 9.41, 21.89], [-2.04, 11.65, 22.74], [-0.68, 7.19, 23.57], [2.04, 3.86, 1.99], [0.68, 1.68, 2.83], [2.04, 6.12, 3.68], [0.68, 3.9, 4.36], [2.05, 1.69, 5.2], [0.69, 6.15, 5.99], [2.05, 3.91, 6.7], [0.69, 1.7, 7.53], [2.08, 6.16, 8.28], [0.69, 3.92, 9.01], [2.04, 1.72, 9.91], [0.69, 6.1, 10.45], [2.07, 3.95, 11.33], [0.68, 1.79, 12.25], [0.79, 4.69, 13.42], [2.02, 0.54, 14.16], [0.64, 2.66, 14.96], [2.04, 4.96, 15.71], [0.67, 0.51, 16.52], [2.02, 2.75, 17.25], [0.67, 4.98, 18.04], [2.02, 0.53, 18.87], [0.67, 2.76, 19.57], [2.03, 4.98, 20.38], [0.67, 0.54, 21.2], [2.03, 2.75, 21.89], [0.68, 4.99, 22.74], [2.04, 0.53, 23.58], [2.04, 10.52, 1.99], [0.68, 8.34, 2.83], [2.04, 12.77, 3.67], [0.68, 10.56, 4.36], [2.04, 8.35, 5.19], [0.69, 12.8, 6.01], [2.05, 10.57, 6.7], [0.69, 8.37, 7.54], [2.05, 12.83, 8.35], [0.69, 10.61, 9.04], [2.05, 8.4, 9.91], [0.7, 12.87, 10.76], [2.08, 10.66, 11.33], [0.69, 8.8, 12.43], [0.69, 11.69, 13.34], [2.03, 7.2, 14.17], [0.67, 9.47, 14.94], [2.04, 11.64, 15.66], [0.66, 7.21, 16.52], [2.03, 9.42, 17.24], [0.67, 11.63, 18.04], [2.03, 7.19, 18.85], [0.67, 9.42, 19.57], [2.03, 11.64, 20.38], [0.67, 7.2, 21.2], [2.03, 9.41, 21.9], [0.68, 11.65, 22.74], [2.04, 7.19, 23.57], [4.76, 10.52, 1.99], [3.4, 8.34, 2.83], [4.76, 12.77, 3.68], [3.4, 10.56, 4.36], [4.76, 8.35, 5.2], [3.39, 12.8, 5.98], [4.77, 10.57, 6.7], [3.41, 8.37, 7.54], [4.74, 12.82, 8.28], [3.41, 10.61, 9.03], [4.76, 8.37, 9.92], [3.42, 12.87, 10.78], [4.76, 10.6, 11.36], [3.4, 8.45, 12.24], [3.4, 11.66, 13.35], [4.74, 7.19, 14.15], [3.38, 9.41, 14.83], [4.74, 11.61, 15.7], [3.39, 7.18, 16.51], [4.73, 9.41, 17.24], [3.38, 11.63, 18.05], [4.75, 7.18, 18.85], [3.39, 9.42, 19.58], [4.75, 11.64, 20.38], [3.39, 7.2, 21.2], [4.75, 9.41, 21.89], [3.4, 11.65, 22.74], [4.75, 7.19, 23.58], [0.4, 6.63, 12.5]]}, "run_times": ["search for forms and paths on the learned potential PET-MAD, 21 runs (107 to 129 atoms): 2 to 2,706 s each on 8 vCPUs (AMD EPYC, Intel Xeon).", "search for forms and paths on the learned potential PET-MAD, 2 runs (127 to 129 atoms): 2,213 to 4,637 s each on 16 vCPUs (AMD EPYC).", "force constants on the learned potential PET-MAD, from which DFT's optimiser starts, 20 runs (127 to 129 atoms): 36 to 149 s each on 8 vCPUs (AMD EPYC, Intel Xeon).", "r²SCAN relaxations of forms, paths and saddles in the DFT code, 26 runs (127 to 129 atoms): 20 to 163 s each on one H100.", "r²SCAN single point, with a search for lower electronic states, in the DFT code, 21 runs (108 to 129 atoms): 42 to 72 s each on one H100.", "PBEsol stresses of the perfect crystal, for its lattice, in the DFT code (1 atoms): 5 s on 16 vCPUs (AMD EPYC).", "PBEsol single point, with a search for lower electronic states, in the DFT code, 8 runs (127 to 129 atoms): 20 to 30 s each on one H100.", "RPBE stresses of the perfect crystal, for its lattice, in the DFT code (1 atoms): 5 s on 16 vCPUs (AMD EPYC).", "RPBE single point, with a search for lower electronic states, in the DFT code, 8 runs (127 to 129 atoms): 20 to 29 s each on one H100.", "r²SCAN single point, with a search for lower electronic states, in the DFT code, 2 runs (108 to 128 atoms): 49 to 52 s each on one H200.", "PBEsol single point, with a search for lower electronic states, in the DFT code (128 atoms): 22 s on one H200.", "RPBE single point, with a search for lower electronic states, in the DFT code (128 atoms): 20 s on one H200.", "r²SCAN relaxations of forms, paths and saddles in the DFT code, 3 runs (107 to 108 atoms): 422 to 1,919 s each on 8 vCPUs (Intel Xeon).", "PBEsol single point, with a search for lower electronic states, in the DFT code, 4 runs (107 to 108 atoms): 141 to 269 s each on 8 vCPUs (AMD EPYC, AMD EPYC 9755).", "RPBE single point, with a search for lower electronic states, in the DFT code, 4 runs (107 to 108 atoms): 148 to 576 s each on 8 vCPUs (AMD EPYC, Intel Xeon).", "r²SCAN single point, with a search for lower electronic states, in the DFT code, 2 runs (107 atoms): 363 to 620 s each on 16 vCPUs (AMD EPYC)."]}